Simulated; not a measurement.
{"material": "I4/mmm Hf₃Te₂(001) on F-43m BN(100)", "family": "metals on semiconductors and insulators", "design": {"substrate": "BN F-43m", "film": "Hf3Te2", "fit": 1}, "method": "One abrupt interface between two stoichiometric slabs in vacuum, at 0 K, with the film strained to the substrate. Indices are on the axes of each space group's standard setting. Each crystal was relaxed beforehand in r²SCAN+rVV10 in VASP. The learned potential PET-MAD ranked its faces and endings, and with D3 chose the arrangement, and but for magnetic metals and some other magnets set the film's thinning and inner displacements and each slab's far face, which DFT holds as they are. r²SCAN+rVV10 in our DFT code (PAW, 480 eV, dipole correction) relaxed up to 6 Å on each side of the interface, and the same atoms of each slab alone, for up to three pairs of endings. The values are those of the pair whose joined cell has the lowest energy in that DFT, once their unlike far faces are allowed for. The joined cells have the same atoms, and what one far face costs more than another is taken from single points of the same method, on slabs as wide as one repeat of the ending, which have those far faces, as the potential relaxed them, under the same top. Band edges are those of the unstrained bulk crystals in HSE06, plus any spin–orbit shift, lined up by the atoms' potentials in each slab's middle, and followed to the interface along any field there.", "check_against_measurements": {"summary": "The barriers were compared with published measurements on 249 pairs, whatever face was measured and with a pair's two barriers related by its measured gap, and were 0.45 eV off for electrons and 0.53 for holes (root mean square), with the largest misses on wide gaps. Their differences between two substrates under one metal beat predicting none, though for electrons only narrowly without the gaps of over 5 eV, but those between two metals on one substrate didn't: they were 0.44 eV off against 0.38, though 70% of those measured at 0.2 eV or more had the right sign. The works were compared with those of 62 pairs, mostly from liquid drops on ceramics or glass and then raised by 28% (the median by which the solid metals' calculated surface energies exceed their liquids' measured surface tensions), and were 0.76 J/m² too high on average, most of all on nitrides, SiC and diamond, and their differences were worse than predicting none (1.04 against 0.54 J/m²). The dipole is unchecked. Where two metals' barriers were calculated to differ by 0.65 eV or more, the measured difference was typically a third of that, so a ranking of metals is the calculation's, and may not hold in real contacts. The 25 electron barriers that were calculated at 0.6 eV or less, with 1.5 eV or more for holes, were 0.5 eV too low on average. About a fifth of the library was added after this comparison: most of its magnets, ordered alloys and semimetals, every crystal of over 24 atoms, and those with Pr, Nd or a noble gas. Eleven electron barriers with those metals, seven of them Cr's, were then 0.77 eV off, or 0.43 without Cr on BN, which was 2.2 eV too low. Three more were stopped unfinished.", "properties": {"electron barrier": {"bar": "missed, with an error in a change of substrate of 0.63 eV, against a bar of 0.40 and 1.31 for predicting no change", "least_change_taken_as_resolved": "0.65 eV"}, "hole barrier": {"bar": "missed, with an error in a change of substrate of 0.80 eV, against a bar of 0.40 and 1.71 for predicting no change", "least_change_taken_as_resolved": "0.8 eV"}}, "failed": {"a barrier's change between two metals on one substrate": "an error of 0.44 eV, against a bar of 0.40 and 0.38 for predicting no change", "work of separation": "an error in a change of 1.04 J/m², against a bar of 0.45 and 0.54 for predicting no change"}}, "known_limit": "Against measurements of liquid metals on crystals with a gap, this method's works of separation did worse than predicting no change. They are those of ideal, clean faces, and can be many times the measured ones, above all on diamond, SiC and nitrides. Our DFT code often warns that a k-mesh, which is shifted off Γ, lacks the crystal's symmetry. For 107 bulk crystals with that warning, the HSE06 gaps were within 0.1 eV of VASP's. Its effect on the slabs is untested.", "warnings": ["Nothing tests how far the two crystals would react in time, or whether this interface could be grown. Other faces, endings or oxygen contents can give very different values."], "caution": "Some of these results are doubtful; see the notes after them.", "substrate": {"formula": "BN", "space_group": "F-43m", "lattice_lengths_A": [3.611, 3.611, 3.611], "face": "(100)", "cells_in_the_ending": 2, "outer_planes_before_relaxing": "B, N₂ at 0.9 Å, B₂ at 1.8 Å, N₂ at 2.7 Å", "on_the_relaxed_bare_face": "each element's outermost atom lies at a depth of 0.0 Å for B and 0.4 Å for N", "hse06_gap_eV": 5.79, "r2scan_rvv10_gap_without_spin_orbit_coupling_eV": 4.96, "spin_orbit_coupling_included": false, "bare_ionisation_energy_eV": null, "bare_electron_affinity_eV": null}, "film": {"formula": "Hf3Te2", "space_group": "I4/mmm", "lattice_lengths_A": [3.68, 3.68, 18.276], "face": "(001)", "cells_in_the_ending": 1, "outer_planes_before_relaxing": "Te, Hf at 1.3 Å", "on_the_relaxed_bare_face": "each element's outermost atom lies at a depth of 0.0 Å for Te and 1.3 Å for Hf", "note": "The lattice lengths are the unstrained crystal's, and the bare levels the strained film's.", "bare_work_function_eV": 4.05}, "fit": "1 cell of Hf₃Te₂(001) on 2 of BN(100), with [100] along [001], in 13.0 Å² and 42 atoms; the film is strained by −1.9% and −1.9% in the plane and +1.3% along its normal", "values": {"electron_barrier_eV": null, "hole_barrier_eV": null, "work_of_separation_J_per_m2": null, "shortest_distance_across_A": 2.91, "interface_dipole_eV": null}, "standard_errors": {}, "definitions": {"electron_barrier_eV": "The substrate's conduction edge less the Fermi level.", "hole_barrier_eV": "The Fermi level less the substrate's valence edge.", "work_of_separation_J_per_m2": "The energy to part the interface into two relaxed slabs, with the film still strained.", "shortest_distance_across_A": "The shortest distance between an atom of the substrate and one of the film.", "interface_dipole_eV": "How far joining raises the film's levels against the substrate's, from where a common vacuum level puts them."}, "search": ["BN(100) is made neutral by a partly filled outer plane, and ends, before relaxing and in 2 cells of its face, in B, N₂ at 0.9 Å, B₂ at 1.8 Å, N₂ at 2.7 Å", "Hf₃Te₂ ends, before relaxing and in one cell of its face, in Te, Hf at 1.3 Å"], "other_endings": null, "bonding": "shortest distance across 2.91 Å (Te–B, the film's atom first); contacts within 1.17 times their covalent radii and 0.7 Å of both atoms' shortest: none", "structure": {"cell_A": [[2.553, 2.553, 0.0], [-2.553, 2.553, 0.0], [0.0, 0.0, 44.8]], "symbols": "B N N B B N N B B N N B B N N B B N N B B N N B B N N B B N N B Te Hf Hf Hf Te Te Hf Hf Hf Te", "substrate_atoms": 32, "positions_from_the_learned_potential_A": [[2.55, 2.55, 6.79], [-0.0, 3.84, 7.17], [-0.0, 1.27, 7.17], [1.28, 1.28, 8.07], [-1.28, 1.28, 8.07], [-1.26, 2.55, 8.98], [1.26, 2.55, 8.98], [-2.55, 2.55, 9.89], [0.0, 2.55, 9.89], [0.0, 3.83, 10.78], [0.0, 1.28, 10.78], [1.28, 1.28, 11.68], [-1.28, 1.28, 11.68], [-1.28, 2.55, 12.58], [1.28, 2.55, 12.58], [0.0, 0.0, 13.49], [-0.0, 2.55, 13.49], [-0.0, 3.83, 14.39], [0.0, 1.28, 14.39], [1.28, 1.28, 15.29], [-1.28, 1.28, 15.29], [-1.28, 2.55, 16.19], [1.28, 2.55, 16.19], [-2.55, 2.55, 17.09], [0.0, 2.55, 17.1], [-0.0, 3.84, 17.98], [0.0, 1.26, 17.99], [-1.27, 3.83, 18.91], [1.27, 3.83, 18.91], [-1.24, 2.56, 19.77], [1.25, 2.56, 19.78], [0.0, 2.49, 20.31], [0.0, 4.09, 38.01], [0.0, 1.54, 36.67], [0.0, 4.09, 34.97], [0.0, 1.54, 33.24], [0.0, 4.09, 31.9], [0.0, 1.54, 28.8], [0.0, 4.09, 27.46], [0.0, 1.54, 25.74], [-0.0, 4.07, 24.03], [-0.0, 1.5, 22.68]], "relaxed_positions_A": [[2.55, 2.55, 6.79], [-0.0, 3.84, 7.17], [-0.0, 1.27, 7.17], [1.28, 1.28, 8.07], [-1.28, 1.28, 8.07], [-1.26, 2.55, 8.98], [1.26, 2.55, 8.98], [-2.55, 2.55, 9.89], [0.0, 2.55, 9.89], [0.0, 3.83, 10.78], [0.0, 1.28, 10.78], [1.28, 1.28, 11.68], [-1.28, 1.28, 11.68], [-1.28, 2.55, 12.58], [1.28, 2.55, 12.58], [0.0, 0.0, 13.49], [0.0, 2.55, 13.49], [0.0, 3.83, 14.39], [0.0, 1.28, 14.39], [1.28, 1.28, 15.29], [-1.28, 1.28, 15.29], [-1.28, 2.55, 16.19], [1.28, 2.55, 16.19], [-2.55, 2.55, 17.09], [-0.0, 2.55, 17.09], [-0.0, 3.84, 17.99], [-0.0, 1.26, 17.99], [-1.27, 3.83, 18.91], [1.27, 3.83, 18.91], [-1.26, 2.56, 19.81], [1.26, 2.56, 19.81], [0.0, 2.53, 20.25], [0.0, 4.01, 38.33], [0.0, 1.46, 36.98], [0.0, 4.01, 35.28], [0.0, 1.46, 33.55], [-0.0, 4.01, 32.21], [-0.0, 1.46, 29.11], [-0.0, 4.01, 27.77], [-0.0, 1.46, 26.02], [-0.0, 4.01, 24.28], [-0.0, 1.44, 22.94]], "largest_force_eV_per_A": 0.032}, "notes_on_the_results": {"warnings": ["BN's bare levels, and so the dipole, are those of its partly filled plane, and may be far from a real surface's. So may the line-up, where the crystals hardly bond.", "The comparison with measurements ranked the pairs of endings by their works of separation less the learned potential's costs of cutting their faces, and wasn't repeated with this ranking."], "why_null": "Values of bare_ionisation_energy_eV, bare_electron_affinity_eV, electron_barrier_eV, hole_barrier_eV, work_of_separation_J_per_m2, interface_dipole_eV and other_endings that aren't known to be sound are left out."}, "run_times": ["structure search with the learned potential PET-MAD and D3 (42 atoms): 195 s on 16 vCPUs (Intel Xeon).", "r²SCAN+rVV10 potentials and edges of a bulk crystal in our DFT code (2 atoms): 5 s on 16 vCPUs (AMD EPYC).", "HSE06 band edges of a bulk crystal in our DFT code (2 atoms): 6 s on 16 vCPUs (AMD EPYC).", "r²SCAN+rVV10 relaxation of a slab in our DFT code, 5 runs (10 to 42 atoms): 30 to 287 s each on 16 vCPUs (Intel Xeon).", "r²SCAN+rVV10 single point of a slab in our DFT code, 5 runs (10 to 42 atoms): 26 to 143 s each on 16 vCPUs (Intel Xeon).", "r²SCAN+rVV10 single points of two or three slabs that differ in their far faces, for the ranking, in our DFT code (32 to 36 atoms): 27 s on 16 vCPUs (Intel Xeon).", "HSE06 band edges of BN, at listed points and over the zone, in our DFT code (2 atoms): 7 s on 16 vCPUs (AMD EPYC)."]}